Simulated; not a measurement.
{"material": "Imm2 Cu₂GeTe₃(010) on R-3m Al₄C₃(0001)", "family": "metals on semiconductors and insulators", "design": {"substrate": "Al4C3", "film": "Cu2GeTe3", "fit": 1}, "method": "One abrupt interface between two stoichiometric slabs in vacuum, at 0 K, with the film strained to the substrate. Indices are on the axes of each space group's standard setting. Each crystal was relaxed beforehand in r²SCAN+rVV10 in VASP. The learned potential PET-MAD ranked its faces and endings, and with D3 chose the arrangement, and but for magnetic metals and some other magnets set the film's thinning and inner displacements and each slab's far face, which DFT holds as they are. r²SCAN+rVV10 in our DFT code (PAW, 480 eV, dipole correction) relaxed up to 6 Å on each side of the interface, and the same atoms of each slab alone, for up to three pairs of endings. The values are those of the pair with the highest work of separation less the cost of its two cuts, which is the potential's less what the bare slabs gain in DFT. Band edges are those of the unstrained bulk crystals in HSE06, plus any spin–orbit shift from r²SCAN in VASP, lined up by the atoms' potentials in each slab's middle, and followed to the interface along any field there.", "check_against_measurements": {"summary": "The barriers were compared with published measurements on 249 pairs, whatever face was measured and with a pair's two barriers related by its measured gap, and were 0.45 eV off for electrons and 0.53 for holes (root mean square), with the largest misses on wide gaps. Their differences between two substrates under one metal beat predicting none, though for electrons only narrowly without the gaps of over 5 eV, but those between two metals on one substrate didn't: they were 0.44 eV off against 0.38, though 70% of those measured at 0.2 eV or more had the right sign. The works were compared with those of 62 pairs, mostly from liquid drops on ceramics or glass and then raised by 28% (the median by which the solid metals' calculated surface energies exceed their liquids' measured surface tensions), and were 0.76 J/m² too high on average, most of all on nitrides, SiC and diamond, and their differences were worse than predicting none (1.04 against 0.54 J/m²). The dipole is unchecked. Where two metals' barriers were calculated to differ by 0.65 eV or more, the measured difference was typically a third of that, so a ranking of metals is the calculation's, and may not hold in real contacts. The 25 electron barriers that were calculated at 0.6 eV or less, with 1.5 eV or more for holes, were 0.5 eV too low on average. About a fifth of the library was added after this comparison: most of its magnets, ordered alloys and semimetals, every crystal of over 24 atoms, and those with Pr, Nd or a noble gas. Eleven electron barriers with those metals, seven of them Cr's, were then 0.77 eV off, or 0.43 without Cr on BN, which was 2.2 eV too low. Three more were stopped unfinished.", "properties": {"electron barrier": {"bar": "missed, with an error in a change of substrate of 0.63 eV, against a bar of 0.40 and 1.31 for predicting no change", "least_change_taken_as_resolved": "0.65 eV"}, "hole barrier": {"bar": "missed, with an error in a change of substrate of 0.80 eV, against a bar of 0.40 and 1.71 for predicting no change", "least_change_taken_as_resolved": "0.8 eV"}}, "failed": {"a barrier's change between two metals on one substrate": "an error of 0.44 eV, against a bar of 0.40 and 0.38 for predicting no change", "work of separation": "an error in a change of 1.04 J/m², against a bar of 0.45 and 0.54 for predicting no change"}}, "known_limit": "Against measurements of liquid metals on crystals with a gap, this method's works of separation did worse than predicting no change. They are those of ideal, clean faces, and can be many times the measured ones, above all on diamond, SiC and nitrides. Our DFT code often warns that a k-mesh, which is shifted off Γ, lacks the crystal's symmetry. For 107 bulk crystals with that warning, the HSE06 gaps were within 0.1 eV of VASP's. Its effect on the slabs is untested.", "warnings": ["Nothing tests how far the two crystals would react in time, or whether this interface could be grown. Other faces, endings or oxygen contents can give very different values."], "substrate": {"formula": "Al4C3", "space_group": "R-3m", "lattice_lengths_A": [3.33, 3.33, 24.898], "face": "(0001)", "cells_in_the_ending": 1, "outer_planes_before_relaxing": "Al, C at 0.3 Å, Al at 2.2 Å", "on_the_relaxed_bare_face": "each element's outermost atom lies at a depth of 0.0 Å for Al and 0.2 Å for C", "hse06_gap_eV": 2.14, "r2scan_rvv10_gap_without_spin_orbit_coupling_eV": 1.67, "spin_orbit_coupling_included": false, "bare_ionisation_energy_eV": 4.65, "bare_electron_affinity_eV": 2.5}, "film": {"formula": "Cu2GeTe3", "space_group": "Imm2", "lattice_lengths_A": [4.28, 12.592, 5.886], "face": "(010)", "cells_in_the_ending": 1, "outer_planes_before_relaxing": "CuTe, GeTe at 2.2 Å", "on_the_relaxed_bare_face": "each element's outermost atom lies at a depth of 0.0 Å for Te, 0.6 Å for Cu and 2.2 Å for Ge", "note": "The lattice lengths are the unstrained crystal's, and the bare levels the strained film's.", "bare_work_function_eV": 4.76}, "fit": "3 cells of Cu₂GeTe₃(010) on 8 of Al₄C₃(0001), with [001] along [10-10], in 76.8 Å² and 204 atoms; the film is strained by +3.8% and −2.0% in the plane and −0.3% along its normal", "values": {"electron_barrier_eV": 1.52, "hole_barrier_eV": 0.63, "work_of_separation_J_per_m2": 0.52, "shortest_distance_across_A": 2.09, "interface_dipole_eV": 0.74}, "standard_errors": {}, "definitions": {"electron_barrier_eV": "The substrate's conduction edge less the Fermi level.", "hole_barrier_eV": "The Fermi level less the substrate's valence edge.", "work_of_separation_J_per_m2": "The energy to part the interface into two relaxed slabs, with the film still strained.", "shortest_distance_across_A": "The shortest distance between an atom of the substrate and one of the film.", "interface_dipole_eV": "How far joining raises the film's levels against the substrate's, from where a common vacuum level puts them."}, "search": ["the learned potential PET-MAD, with D3's dispersion, relaxed 32 placings, and has a work of separation of 0.59 J/m² for this one", "Al₄C₃ ends, before relaxing and in one cell of its face, in Al, C at 0.3 Å, Al at 2.2 Å", "Cu₂GeTe₃ ends, before relaxing and in one cell of its face, in CuTe, GeTe at 2.2 Å"], "other_endings": [], "bonding": "shortest distance across 2.09 Å (Cu–C, the film's atom first); contacts within 1.17 times their covalent radii and 0.7 Å of both atoms' shortest: Cu–C 2.6 per nm² at 2.09 Å, Cu–Al 5.2 per nm² at 2.60–2.68 Å, Te–Al 2.6 per nm² at 2.80 Å", "structure": {"cell_A": [[0.0, 5.768, 0.0], [-13.322, 0.0, 0.0], [0.0, 0.0, 50.4]], "symbols": "Al C Al C Al C Al Al C Al C Al C Al Al C Al C Al C Al Al C Al C Al C Al Al C Al C Al C Al Al C Al C Al C Al Al C Al C Al C Al Al C Al C Al C Al Al C Al C Al C Al Al C Al C Al C Al Al C Al C Al C Al Al C Al C Al C Al Al C Al C Al C Al Al C Al C Al C Al Al C Al C Al C Al Al C Al C Al C Al Al C Al C Al C Al Al C Al C Al C Al Al C Al C Al C Al Al C Al C Al C Al Al C Al C Al C Al Al C Al C Al C Al Al C Al C Al C Al Al C Al C Al C Al Te Cu Ge Te Cu Te Te Cu Ge Te Cu Te Te Cu Ge Te Cu Te Te Cu Ge Te Cu Te Te Cu Ge Te Cu Te Te Cu Ge Te Cu Te", "substrate_atoms": 168, "positions_from_the_learned_potential_A": [[-9.99, 1.92, 7.14], [-9.99, 5.76, 7.38], [-9.99, 5.76, 9.32], [-9.99, 1.92, 10.33], [-8.32, 0.96, 11.31], [-8.33, 0.96, 13.22], [-9.99, 1.92, 13.55], [-8.33, 0.96, 15.37], [-9.99, 1.92, 15.71], [-9.99, 1.92, 17.62], [-8.33, 0.96, 18.61], [-8.33, 2.88, 19.6], [-8.33, 2.88, 21.52], [-8.33, 0.96, 21.85], [-6.66, 0.0, 23.67], [-8.33, 0.96, 24.01], [-8.34, 0.97, 25.92], [-9.99, 0.02, 26.91], [-9.96, 1.92, 27.96], [-9.97, 1.94, 29.96], [-11.66, 2.94, 30.12], [-11.66, 4.8, 7.14], [-11.66, 2.88, 7.38], [-11.65, 2.88, 9.32], [-11.66, 4.8, 10.33], [-9.99, 3.84, 11.31], [-9.99, 3.85, 13.22], [-11.66, 4.81, 13.55], [-9.99, 3.85, 15.37], [-11.66, 4.81, 15.71], [-11.66, 4.81, 17.62], [-9.99, 3.85, 18.61], [-9.99, 5.77, 19.6], [-9.99, 5.77, 21.52], [-9.99, 3.85, 21.85], [-8.33, 2.88, 23.67], [-9.99, 3.85, 24.01], [-9.98, 3.83, 25.93], [-11.66, 2.87, 26.96], [-11.66, 4.82, 27.86], [-11.66, 4.82, 29.77], [-13.32, 5.71, 30.13], [-6.66, 1.92, 7.14], [-6.66, 5.76, 7.38], [-6.66, 5.76, 9.32], [-6.66, 1.92, 10.33], [-4.99, 0.96, 11.31], [-5.0, 0.96, 13.22], [-6.66, 1.92, 13.55], [-5.0, 0.96, 15.37], [-6.66, 1.92, 15.71], [-6.66, 1.92, 17.62], [-5.0, 0.96, 18.61], [-5.0, 2.88, 19.6], [-5.0, 2.88, 21.52], [-5.0, 0.96, 21.85], [-3.33, 0.0, 23.67], [-5.0, 0.96, 24.01], [-5.0, 0.96, 25.91], [-6.66, 0.0, 26.88], [-6.65, 1.91, 27.88], [-6.65, 1.93, 29.8], [-8.25, 2.95, 30.08], [-8.33, 4.8, 7.14], [-8.33, 2.88, 7.38], [-8.32, 2.88, 9.32], [-8.33, 4.8, 10.33], [-6.66, 3.84, 11.31], [-6.66, 3.85, 13.22], [-8.33, 4.81, 13.55], [-6.66, 3.85, 15.37], [-8.33, 4.81, 15.71], [-8.33, 4.81, 17.62], [-6.66, 3.85, 18.61], [-6.66, 5.77, 19.6], [-6.66, 5.77, 21.52], [-6.66, 3.85, 21.85], [-5.0, 2.88, 23.67], [-6.66, 3.85, 24.01], [-6.65, 3.85, 25.92], [-8.34, 2.88, 26.91], [-8.31, 4.83, 27.88], [-8.33, 4.83, 29.79], [-10.0, 5.72, 30.13], [-3.33, 1.92, 7.14], [-3.33, 5.76, 7.38], [-3.33, 5.76, 9.32], [-3.33, 1.92, 10.33], [-1.66, 0.96, 11.31], [-1.67, 0.96, 13.22], [-3.33, 1.92, 13.55], [-1.67, 0.96, 15.37], [-3.33, 1.92, 15.71], [-3.33, 1.92, 17.62], [-1.67, 0.96, 18.61], [-1.67, 2.88, 19.6], [-1.67, 2.88, 21.52], [-1.67, 0.96, 21.85], [-0.0, 0.0, 23.67], [-1.67, 0.96, 24.01], [-1.66, 0.97, 25.91], [-3.33, 0.0, 26.88], [-3.34, 1.91, 27.88], [-3.35, 1.93, 29.8], [-5.0, 2.91, 30.07], [-5.0, 4.8, 7.14], [-5.0, 2.88, 7.38], [-4.99, 2.88, 9.32], [-5.0, 4.8, 10.33], [-3.33, 3.84, 11.31], [-3.33, 3.85, 13.22], [-5.0, 4.81, 13.55], [-3.33, 3.85, 15.37], [-5.0, 4.81, 15.71], [-5.0, 4.81, 17.62], [-3.33, 3.85, 18.61], [-3.33, 5.77, 19.6], [-3.33, 5.77, 21.52], [-3.33, 3.85, 21.85], [-1.67, 2.88, 23.67], [-3.33, 3.85, 24.01], [-3.35, 3.85, 25.92], [-5.0, 2.89, 26.88], [-5.0, 4.82, 27.92], [-5.0, 4.82, 29.84], [-6.66, 5.77, 30.18], [-0.0, 1.92, 7.14], [-0.0, 5.76, 7.38], [-13.32, 5.76, 9.32], [-0.0, 1.92, 10.33], [-11.66, 0.96, 11.31], [-11.66, 0.96, 13.22], [-0.0, 1.92, 13.55], [-11.66, 0.96, 15.37], [-13.32, 1.92, 15.71], [-13.32, 1.92, 17.62], [-11.66, 0.96, 18.61], [-11.66, 2.88, 19.6], [-11.66, 2.88, 21.52], [-11.66, 0.96, 21.85], [-9.99, 0.0, 23.67], [-11.66, 0.96, 24.01], [-11.66, 0.99, 25.93], [-0.0, 0.02, 26.91], [-0.03, 1.92, 27.96], [-0.02, 1.94, 29.96], [-1.75, 2.95, 30.08], [-1.67, 4.8, 7.14], [-1.67, 2.88, 7.38], [-1.66, 2.88, 9.32], [-1.67, 4.8, 10.33], [-13.32, 3.84, 11.31], [-0.0, 3.85, 13.22], [-1.67, 4.81, 13.55], [-0.0, 3.85, 15.37], [-1.67, 4.81, 15.71], [-1.67, 4.81, 17.62], [-0.0, 3.85, 18.61], [-0.0, 5.77, 19.6], [-0.0, 5.77, 21.52], [-0.0, 3.85, 21.85], [-11.66, 2.88, 23.67], [-13.32, 3.85, 24.01], [-0.01, 3.83, 25.93], [-1.65, 2.88, 26.91], [-1.68, 4.83, 27.88], [-1.67, 4.83, 29.79], [-3.34, 5.77, 30.18], [-0.56, 3.39, 43.26], [-11.66, 4.42, 42.62], [-0.56, 2.12, 41.02], [-11.66, 0.56, 41.0], [-11.66, 4.85, 38.91], [-0.56, 3.56, 38.84], [-11.66, 0.68, 36.95], [-0.53, 2.03, 36.76], [-11.65, 4.86, 34.92], [-0.5, 3.34, 34.52], [-0.42, 1.79, 31.98], [-2.75, 0.79, 32.75], [-5.0, 3.39, 43.26], [-2.78, 4.42, 42.62], [-5.0, 2.12, 41.02], [-2.78, 0.56, 41.0], [-2.77, 4.85, 38.91], [-5.0, 3.56, 38.84], [-2.74, 0.71, 36.94], [-5.0, 1.97, 36.81], [-2.64, 4.99, 34.83], [-5.0, 3.64, 34.82], [-4.99, 1.79, 33.2], [-7.24, 0.8, 32.75], [-9.44, 3.39, 43.26], [-7.22, 4.42, 42.62], [-9.44, 2.12, 41.02], [-7.22, 0.56, 41.0], [-7.22, 4.85, 38.91], [-9.44, 3.56, 38.84], [-7.26, 0.72, 36.94], [-9.46, 2.03, 36.76], [-7.35, 5.0, 34.83], [-9.48, 3.34, 34.52], [-9.57, 1.79, 31.98], [-11.66, 0.6, 32.84]], "relaxed_positions_A": [[-9.99, 1.92, 7.14], [-9.99, 5.76, 7.38], [-9.99, 5.76, 9.32], [-9.99, 1.92, 10.33], [-8.32, 0.96, 11.31], [-8.33, 0.96, 13.22], [-9.99, 1.92, 13.55], [-8.33, 0.96, 15.37], [-9.99, 1.92, 15.71], [-9.99, 1.92, 17.62], [-8.33, 0.96, 18.61], [-8.33, 2.88, 19.6], [-8.33, 2.88, 21.52], [-8.33, 0.96, 21.85], [-6.66, 0.0, 23.67], [-8.33, 0.96, 24.01], [-8.34, 0.97, 25.92], [-9.99, 0.02, 26.92], [-9.96, 1.92, 27.96], [-9.97, 1.92, 29.95], [-11.66, 2.92, 30.12], [-11.66, 4.8, 7.14], [-11.66, 2.88, 7.38], [-11.65, 2.88, 9.32], [-11.66, 4.8, 10.33], [-9.99, 3.84, 11.31], [-9.99, 3.85, 13.22], [-11.66, 4.81, 13.55], [-9.99, 3.85, 15.37], [-11.66, 4.81, 15.71], [-11.66, 4.81, 17.62], [-9.99, 3.85, 18.61], [-9.99, 5.77, 19.6], [-9.99, 5.77, 21.52], [-9.99, 3.85, 21.85], [-8.33, 2.88, 23.67], [-9.99, 3.85, 24.01], [-9.98, 3.83, 25.93], [-11.66, 2.86, 26.96], [-11.66, 4.81, 27.88], [-11.66, 4.8, 29.78], [-13.32, 5.7, 30.12], [-6.66, 1.92, 7.14], [-6.66, 5.76, 7.38], [-6.66, 5.76, 9.32], [-6.66, 1.92, 10.33], [-4.99, 0.96, 11.31], [-5.0, 0.96, 13.22], [-6.66, 1.92, 13.55], [-5.0, 0.96, 15.37], [-6.66, 1.92, 15.71], [-6.66, 1.92, 17.62], [-5.0, 0.96, 18.61], [-5.0, 2.88, 19.6], [-5.0, 2.88, 21.52], [-5.0, 0.96, 21.85], [-3.33, 0.0, 23.67], [-5.0, 0.96, 24.01], [-5.0, 0.95, 25.91], [-6.66, -0.0, 26.89], [-6.65, 1.9, 27.89], [-6.64, 1.92, 29.8], [-8.25, 2.92, 30.07], [-8.33, 4.8, 7.14], [-8.33, 2.88, 7.38], [-8.32, 2.88, 9.32], [-8.33, 4.8, 10.33], [-6.66, 3.84, 11.31], [-6.66, 3.85, 13.22], [-8.33, 4.81, 13.55], [-6.66, 3.85, 15.37], [-8.33, 4.81, 15.71], [-8.33, 4.81, 17.62], [-6.66, 3.85, 18.61], [-6.66, 5.77, 19.6], [-6.66, 5.77, 21.52], [-6.66, 3.85, 21.85], [-5.0, 2.88, 23.67], [-6.66, 3.85, 24.01], [-6.64, 3.85, 25.92], [-8.34, 2.87, 26.91], [-8.31, 4.82, 27.89], [-8.32, 4.81, 29.8], [-9.99, 5.7, 30.12], [-3.33, 1.92, 7.14], [-3.33, 5.76, 7.38], [-3.33, 5.76, 9.32], [-3.33, 1.92, 10.33], [-1.66, 0.96, 11.31], [-1.67, 0.96, 13.22], [-3.33, 1.92, 13.55], [-1.67, 0.96, 15.37], [-3.33, 1.92, 15.71], [-3.33, 1.92, 17.62], [-1.67, 0.96, 18.61], [-1.67, 2.88, 19.6], [-1.67, 2.88, 21.52], [-1.67, 0.96, 21.85], [0.0, 0.0, 23.67], [-1.67, 0.96, 24.01], [-1.66, 0.97, 25.92], [-3.33, -0.0, 26.89], [-3.35, 1.9, 27.89], [-3.35, 1.92, 29.8], [-5.0, 2.89, 30.07], [-5.0, 4.8, 7.14], [-5.0, 2.88, 7.38], [-4.99, 2.88, 9.32], [-5.0, 4.8, 10.33], [-3.33, 3.84, 11.31], [-3.33, 3.85, 13.22], [-5.0, 4.81, 13.55], [-3.33, 3.85, 15.37], [-5.0, 4.81, 15.71], [-5.0, 4.81, 17.62], [-3.33, 3.85, 18.61], [-3.33, 5.77, 19.6], [-3.33, 5.77, 21.52], [-3.33, 3.85, 21.85], [-1.67, 2.88, 23.67], [-3.33, 3.85, 24.01], [-3.35, 3.85, 25.92], [-5.0, 2.88, 26.89], [-5.0, 4.82, 27.93], [-5.0, 4.8, 29.85], [-6.66, 5.76, 30.18], [-0.0, 1.92, 7.14], [-0.0, 5.76, 7.38], [-13.32, 5.76, 9.32], [0.0, 1.92, 10.33], [-11.66, 0.96, 11.31], [-11.66, 0.96, 13.22], [0.0, 1.92, 13.55], [-11.66, 0.96, 15.37], [-13.32, 1.92, 15.71], [-13.32, 1.92, 17.62], [-11.66, 0.96, 18.61], [-11.66, 2.88, 19.6], [-11.66, 2.88, 21.52], [-11.66, 0.96, 21.85], [-9.99, 0.0, 23.67], [-11.66, 0.96, 24.01], [-11.66, 0.98, 25.93], [-0.0, 0.02, 26.92], [-0.03, 1.92, 27.96], [-0.02, 1.92, 29.95], [-1.74, 2.92, 30.07], [-1.67, 4.8, 7.14], [-1.67, 2.88, 7.38], [-1.66, 2.88, 9.32], [-1.67, 4.8, 10.33], [-13.32, 3.84, 11.31], [0.0, 3.85, 13.22], [-1.67, 4.81, 13.55], [0.0, 3.85, 15.37], [-1.67, 4.81, 15.71], [-1.67, 4.81, 17.62], [0.0, 3.85, 18.61], [0.0, 5.77, 19.6], [0.0, 5.77, 21.52], [0.0, 3.85, 21.85], [-11.66, 2.88, 23.67], [-13.32, 3.85, 24.01], [-0.02, 3.83, 25.93], [-1.66, 2.87, 26.91], [-1.68, 4.82, 27.89], [-1.67, 4.81, 29.8], [-3.34, 5.76, 30.18], [-0.56, 3.42, 43.29], [-11.66, 4.44, 42.64], [-0.56, 2.15, 41.05], [-11.66, 0.59, 41.03], [-11.65, 4.88, 38.94], [-0.55, 3.59, 38.87], [-11.66, 0.71, 37.02], [-0.54, 2.03, 36.78], [-11.66, 4.87, 34.98], [-0.51, 3.33, 34.54], [-0.39, 1.8, 32.0], [-2.74, 0.84, 32.78], [-5.0, 3.42, 43.29], [-2.78, 4.44, 42.64], [-5.0, 2.15, 41.05], [-2.78, 0.59, 41.03], [-2.77, 4.88, 38.94], [-4.99, 3.59, 38.87], [-2.76, 0.75, 37.0], [-5.0, 2.01, 36.83], [-2.65, 5.04, 34.87], [-5.0, 3.66, 34.84], [-5.0, 1.79, 33.26], [-7.25, 0.84, 32.78], [-9.44, 3.42, 43.29], [-7.22, 4.44, 42.64], [-9.44, 2.15, 41.05], [-7.22, 0.59, 41.03], [-7.21, 4.88, 38.94], [-9.43, 3.59, 38.87], [-7.24, 0.75, 37.0], [-9.45, 2.03, 36.78], [-7.34, 5.04, 34.87], [-9.48, 3.33, 34.54], [-9.6, 1.8, 32.0], [-11.66, 0.62, 32.91]], "largest_force_eV_per_A": 0.012}, "run_times": ["structure search with the learned potential PET-MAD and D3 (204 atoms): 419 s on 16 vCPUs (AMD EPYC).", "r²SCAN+rVV10 potentials and edges of a bulk crystal in our DFT code (7 atoms): 5 s on 16 vCPUs (AMD EPYC).", "HSE06 band edges of a bulk crystal in our DFT code (7 atoms): 17 s on 16 vCPUs (AMD EPYC).", "r²SCAN+rVV10 relaxation of a slab in our DFT code, 3 runs (36 to 204 atoms): 72 to 808 s each on 16 vCPUs (Intel Xeon).", "r²SCAN+rVV10 single point of a slab in our DFT code, 3 runs (36 to 204 atoms): 79 to 435 s each on 16 vCPUs (AMD EPYC, Intel Xeon)."]}